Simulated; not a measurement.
{"formula": "ThAu2P2", "space_group": "P-3m1", "property": "effective masses", "method": {"name": "r²SCAN without spin–orbit coupling or phonons, as the bare bands' conductivity masses, averaged over each edge's carriers at 300 K", "program": "The DFT code and BoltzTraP2 26.3.1", "known_error": "We have no test on the bands of thorium, whose masses depend strongly on the functional."}, "notes": ["A carrier's mass is the harmonic mean over directions.", "The distance to the next band is the least at one k-point, among the states within 0.1 eV of the edge.", "Spin–orbit coupling splits a degenerate valence top, and can make the holes' density-of-states mass lighter.", "In reality an actinide's 5f bands are much changed by spin–orbit coupling and by correlation, which are left out, so the figures for any edge that is made of them are only a rough guide."], "caution": "The crystal's structure or ground state is in some doubt; see the notes after the results.", "structure": {"cell": {"a": 4.227, "c": 6.735}, "sites": [["Th", "1a", 0, 0, 0], ["Au", "2d", "1/3", "2/3", 0.3317], ["P", "2d", "1/3", "2/3", 0.751]], "relaxed_in": "r²SCAN", "starting_structure": "a guess, made by putting other elements into another crystal's structure, and relaxing or resizing it with learned potentials"}, "values": {"electron_mass_mₑ": 0.25, "electron_masses_by_direction_mₑ": {"in the ab plane": 0.28, "along c": 0.21}, "electron_density_of_states_mass_mₑ": 1.5, "effective_density_of_conduction_states_at_300_K_per_cm3": 4.5e+19, "conduction_bottom_at": "L", "distance_to_the_next_conduction_band_eV": 0.15, "hole_mass_mₑ": 0.28, "hole_masses_by_direction_mₑ": {"in the ab plane": 0.21, "along c": 0.95}, "hole_density_of_states_mass_mₑ": 0.65, "effective_density_of_valence_states_at_300_K_per_cm3": 1.3e+19, "valence_top_at": "Γ", "distance_to_the_next_valence_band_eV": 0.0}, "ground_state": {"method": "r²SCAN", "program": "dft", "energy_above_hull_meV_per_atom": 56, "magnetic_order": "none"}, "notes_on_the_results": {"notes": ["Two bands meet at the valence top, to within 5 meV.", "The remaining notes are on the crystal's structure and ground state.", "In r²SCAN, a gap as narrow as this crystal's is often half the real one, or less."]}, "run_times": {"this_property": ["r²SCAN single point with band energies, 5 runs (5 atoms, 288 k-points): from 14 s (bands at 72 k-points) to 30 s (bands at 320 k-points) on 4 vCPUs (Intel Xeon), summing to 1.8 min.", "BoltzTraP2, band interpolation and Boltzmann transport (5 atoms, 4 bands, 579 irreducible k-points): 9 s on 4 vCPUs (AMD EPYC).", "Together these used 7.9 vCPU-minutes."]}}